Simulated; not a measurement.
{"formula": "Ni5GaSe2", "space_group": "I4/mmm", "property": "magnetic ground state among collinear orders", "method": {"name": "r²SCAN+rVV10", "program": "dft", "known_error": "On metals of V to Ni other than oxides and halides in our tests, it told rightly whether a magnet has a net moment or is an antiferromagnet in 82 of 96, made strong magnets' net moments 14% too large on average, and gave moments to 13 of 22 that have no magnetic order. Its competing phases and elements may have used any of our builds. Put on one zero, their energies agreed within 0.13 meV per atom in nine of ten, but about one magnetic run in fifty ended in another state."}, "notes": ["The moments are spins alone, and a site's is that within a sphere whose radius is about 0.4 of its atom's shortest bond.", "A label such as Ni2 counts that element's sites, in the structure's order.", "Plain r²SCAN's moments in the antiferromagnetic metals that we tested were about right where the measured ones are large, but 1 to 2 μB too high where those are about 2 μB or less. Plain r²SCAN also gives moments, small or large, to many metals that have no magnetic order."], "caution": "Some of these results are doubtful; see the notes after them.", "values": {"magnetic_order": "antiferromagnetic", "kind_of_order_is_decided_in_this_method": false, "net_moment_μB_per_formula_unit": 0.0, "site_moments_μB": {"Ni2": [0.25, -0.25]}, "list_of_orders": [{"order": "the ground state's order (spins opposed in all of the Ni2–Ni2 pairs at 3.52 Å, all at 5.60 Å and none at 5.62 Å)", "energy_meV_per_magnetic_atom": -3.3}, {"order": "spins opposed in all of the Ni2–Ni2 pairs at 3.52 Å, none at 5.60 Å and none at 5.62 Å", "energy_meV_per_magnetic_atom": -2.0}, {"order": "no moments", "energy_meV_per_magnetic_atom": 0}]}, "structure": {"cell": {"a": 3.558, "c": 18.261}, "sites": [["Ni", "2a", 0, 0, 0], ["Ni", "8g", 0, 0.5, 0.096], ["Ga", "2b", 0, 0, 0.5], ["Se", "4e", 0, 0, 0.1764]], "relaxed_in": "r²SCAN+rVV10", "starting_structure": "a guess, made by putting other elements into another crystal's structure, and relaxing or resizing it with learned potentials"}, "ground_state": {"method": "r²SCAN+rVV10", "program": "dft", "energy_above_hull_meV_per_atom": 0}, "notes_on_the_results": {"notes": ["By their coarse meshes of k-points, the list's energies can be several meV off.", "The magnetic order is undecided, since the lowest states are too close to rank with confidence. The values are for one of them. Spins are parallel out to 2.52 Å, and opposed in all of the Ni2–Ni2 pairs at 3.51 Å and in none at 3.56 Å. The spins form alternating (001) layers, 3.5 to 5.6 Å apart. Only some starts reach its moments, and DFT often gives such a metal moments that the real one lacks, so this one's may not be real.", "This is the lowest state found from 15 collinear starts. The list's distances and energies, per magnetic atom, are from rougher runs with fewer k-points, on the structure relaxed from parallel spins. With the two compared states relaxed and with the full k-points, this state lies 2.9 meV per magnetic atom below the state without moments. The atoms that count as magnetic here are 4/5 of the Ni."]}}